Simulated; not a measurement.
{"series": "Adsorption of SiMe3Cl on hydroxylated (0001) faces of semiconductors", "what_changes": "the compound", "about": "These values are gathered from the members' own records, and the series may have further members that aren't given here. A pair of members is compared in the methods that have both. The methods disagree on it if two put it in opposite orders, each by more than any stated margin, and it's otherwise too close to tell if one is within that margin. Signs are counted likewise. A percentage is null where the mean size is within the margin. Agreement between methods doesn't show that they're right.", "quantities": [{"quantity": "adsorption energy, in eV", "methods_and_checks": ["Plane-wave PAW DFT, with one adsorbate in a periodic slab's cell. A learned potential proposed the poses, r²SCAN+rVV10 relaxed the best, and the other functionals took its lowest structure, which they relaxed again on metals and left as it was elsewhere, so another form may be lower in them. Each value is for the lowest structure found in which the adsorbate stays whole, counted from the clean slab and the free adsorbate, and is negative for binding. A member that reacted in every start, or in effect in its lowest structure, is missing. Reactions weren't searched for and no barrier was calculated, so a member with no remark on a lower product may be only metastable too. Members can also differ in their cell, as each one's coverage shows, and unlike surfaces in their slab's thickness and in how fully they're ended."], "members": [{"member": "4H-SiC(0001), with one OH on each top Si atom", "note": "1.0 per nm²; no bond to the surface; its class is unchecked against measurements", "r²SCAN+rVV10": -0.4, "rev-vdW-DF2": -0.35, "RPBE-D3": -0.39, "HSE06-D3": -0.44, "ωB97M-V": -0.44}, {"member": "AlN(0001), with OH on three in four of the top Al atoms and H₂O on the rest", "note": "1.0 per nm²; hydrogen-bonded; counted from a metastable form of the clean slab; its class is unchecked against measurements", "r²SCAN+rVV10": -0.46, "rev-vdW-DF2": -0.4, "RPBE-D3": -0.43, "HSE06-D3": -0.5, "ωB97M-V": -0.48}, {"member": "GaN(0001), with OH on three in four of the top Ga atoms and H₂O on the rest", "note": "1.0 per nm²; hydrogen-bonded; counted from a metastable form of the clean slab; the search also met a lower product of a reaction, at -1.34 eV in r²SCAN+rVV10; its class is unchecked against measurements", "r²SCAN+rVV10": -0.45, "rev-vdW-DF2": -0.39, "RPBE-D3": -0.41, "HSE06-D3": -0.48, "ωB97M-V": -0.46}, {"member": "hydroxylated wurtzite ZnO(0001), with 5.6 bridging OH per nm²", "note": "0.9 per nm²; hydrogen-bonded; the search also met a lower product of a reaction, at -2.84 eV in r²SCAN+rVV10; its class is unchecked against measurements", "r²SCAN+rVV10": -0.64, "rev-vdW-DF2": -0.47, "RPBE-D3": -0.72, "HSE06-D3": -0.68, "ωB97M-V": -0.65}], "agreement": {"margin": 0.05, "all methods": {"on_each_member's_sign": {"agree": 4, "disagree": 0}, "on_each_pair's_order": {"agree": 3, "disagree": 0, "too_close_to_tell": 3}}, "rev-vdW-DF2 against r²SCAN+rVV10": {"on_each_member's_sign": {"agree": 4, "disagree": 0}, "on_each_pair's_order": {"agree": 3, "disagree": 0, "too_close_to_tell": 3}, "mean_difference": 0.085, "mean_absolute_difference_as_percent_of_the_mean_size": 17.4, "mean_absolute_difference_in_changes_between_members_as_percent_of_their_mean_size": 49.3}, "RPBE-D3 against r²SCAN+rVV10": {"on_each_member's_sign": {"agree": 4, "disagree": 0}, "on_each_pair's_order": {"agree": 3, "disagree": 0, "too_close_to_tell": 3}, "mean_difference": 0.0, "mean_absolute_difference_as_percent_of_the_mean_size": 8.2, "mean_absolute_difference_in_changes_between_members_as_percent_of_their_mean_size": 52.1}, "HSE06-D3 against r²SCAN+rVV10": {"on_each_member's_sign": {"agree": 4, "disagree": 0}, "on_each_pair's_order": {"agree": 4, "disagree": 0, "too_close_to_tell": 2}, "mean_difference": -0.0375, "mean_absolute_difference_as_percent_of_the_mean_size": 7.7, "mean_absolute_difference_in_changes_between_members_as_percent_of_their_mean_size": 4.1}, "ωB97M-V against r²SCAN+rVV10": {"on_each_member's_sign": {"agree": 4, "disagree": 0}, "on_each_pair's_order": {"agree": 3, "disagree": 0, "too_close_to_tell": 3}, "mean_difference": -0.02, "mean_absolute_difference_as_percent_of_the_mean_size": 4.1, "mean_absolute_difference_in_changes_between_members_as_percent_of_their_mean_size": 13.7}}}]}